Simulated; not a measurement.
{"property": "nucleation of a metal on a surface: a small cluster", "metal": "Ti", "atoms": 3, "substrate": "hydroxylated monoclinic HfO₂(-111), with 2.3 terminal OH and 2.3 bridging OH per nm²", "series": ["Ti clusters on hydroxylated monoclinic HfO₂(-111), with 2.3 terminal OH and 2.3 bridging OH per nm², by the number of atoms", "Clusters of 3 atoms on hydroxylated monoclinic HfO₂(-111), with 2.3 terminal OH and 2.3 bridging OH per nm², by the metal", "Clusters of 3 Ti atoms, by the substrate"], "slab": "The slab was cut from the bulk crystal, with 3 trilayers, of which the lowest is held. Water was split on it, at places that were sought with the learned potential PET-MAD and ranked in r²SCAN+rVV10. Its back has the same ending, which is held too. Its cell has 126 atoms. A terminal OH can lean over to bridge two Hf at almost no change of energy, so an adsorbate can move it. On the like face of ZrO₂ every OH is bridging.", "method": "Plane-wave PAW DFT, with a dipole correction, a 2×2 k-mesh and 0.03 eV of Gaussian smearing, from which the energies are extrapolated to none. r²SCAN+rVV10 (cutoff 570 eV) chose the structures. PBEsol (510 eV) and rev-vdW-DF2 (510 eV) relaxed those again wherever they give a value, with no wider search. All are on r²SCAN+rVV10's lattice. In the DFT code each final energy had a search for lower electronic states with collinear spins, which doesn't try every magnetic order. There is no spin–orbit, zero-point or thermal term, and no vibrations were calculated. The free atom is in each method's lowest state, which needn't be the real atom's.", "search": "The learned potentials PET-MAD-S v1.6.0 and PET-OMat-S v1.0.0 (with D3) and a third one relaxed 530 random, grown and altered starts, and any that split or came within 4.3 Å of its periodic image was dropped. r²SCAN+rVV10 at 450 eV on a 1×1 k-mesh shifted off Γ began to relax 9 of their low structures, and went on with 3, of which 1 had the full settings. A potential also chose some of the relaxations' steps, but every structure here ends on DFT's own forces (at most 0.06 eV/Å, or 0.08 in the other relaxed methods).", "definitions": "On the learned potentials most of this metal's clusters break bonds of this surface, so flat and heaped ones aren't compared. The energies are of the lowest structure that was met by relaxing clusters onto the surface, and include any reaction, so the binding against free atoms is only a lower bound. A positive binding is a gain.", "known_errors": "This method missed our own marks against measurements. In r²SCAN+rVV10, dimers' binding on metals had a median error of 47% (0.09 eV; always guessing the measured median gives 34%), too strong in 6 of 14, with the right sign in 10 of 11 changes over 0.1 eV. Lone atoms' binding, nearly all on metals, had a median error of 26% (0.53 eV; always guessing the measured median gives 15%), too strong in 21 of 26, with the right sign in 48 of 62 changes over 0.1 eV. Whether the flat cluster of six is the lower gave the observed wetting in 50 of 59 pairs, and wrongly said 'wets' in 9 and 'does not wet' in 0, while guessing that metals alone are wetted gets 50. No nitride, silica or passivated face was among these. A search of twice the effort from another seed, on 5 random pairs of this sort, ended over 0.1 eV lower for 3 of 10 structures and as much higher for 1 (by at most 0.6 eV, or 4% of that one's binding against free atoms).", "doubts": ["Some of these results are doubtful; see the notes after them."], "energies_eV": {"energy per atom over the bulk metal": {"r²SCAN+rVV10": 0.77, "PBEsol": 0.86, "rev-vdW-DF2": 0.79}, "binding per atom, against free atoms": {"r²SCAN+rVV10": 4.11, "PBEsol": 4.96, "rev-vdW-DF2": 4.59}}, "structures_in_r²SCAN+rVV10": {"surface_cell_ang": [[11.87, 0.0], [-4.94, 11.03]], "lowest": {"shape": "planar", "distances_between_neighbours_ang": [2.64, 2.73, 2.89], "each_atom's_nearest_in_the_slab_ang": ["O 1.94, H 1.94, O 2.01", "O 2.03, O 2.14, O 2.17", "O 1.89, O 2.04"], "heights_over_the_clean_slab's_highest_atom_but_H_ang": [0.38, 0.22, 0.16], "slab_bonds_parted": {"Hf–O": 1, "H–O": 1}, "largest_move_of_a_slab_atom_but_H_ang": 1.77, "bader_charge_e": 2.87, "atoms'_Hirshfeld_moments_muB": [0.5, 1.1, 0.0], "moment_of_the_cell_muB": 2.0, "highest_filled_and_lowest_empty_level_on_the_mesh_from_the_vacuum_eV": [-3.15, -2.4], "binding_within_the_cluster_lifted_off_and_frozen_eV": 3.22, "binding_of_that_frozen_cluster_to_the_slab_eV": 9.11, "distance_to_its_periodic_image_ang": 9.2, "atoms_from_its_middle_ang": ["Ti 1.58 -0.48 0.13", "Ti -1.09 -1.05 -0.03", "Ti -0.49 1.53 -0.10"], "nearest_slab_atoms_ang": ["O 0.05 0.18 1.12", "H 2.30 -2.28 0.03", "O 2.26 -0.68 -1.75", "O -0.93 1.62 -2.09", "O -1.79 -0.92 -2.05", "O -1.62 -3.06 -0.65", "O -0.73 3.89 -0.81", "Hf 0.21 -0.24 -2.31", "H -1.79 -3.81 -0.07", "Hf 3.07 1.35 -1.84", "Hf 0.38 3.19 -2.61", "H -0.21 4.65 -0.41", "Hf -2.99 0.93 -2.02", "Hf -3.21 -2.46 -2.04", "Hf 2.60 -2.78 -1.99", "O 2.09 3.27 -1.46"]}}, "lone_adatom": {"in_r²SCAN+rVV10": {"each_atom's_nearest_in_the_slab_ang": ["O 2.12, O 2.15, O 2.20"], "heights_over_the_clean_slab's_highest_atom_but_H_ang": [0.08], "largest_move_of_a_slab_atom_but_H_ang": 1.54, "bader_charge_e": 0.92, "atoms'_Hirshfeld_moments_muB": [2.5], "moment_of_the_cell_muB": 4.0, "highest_filled_and_lowest_empty_level_on_the_mesh_from_the_vacuum_eV": [-3.01, -2.3]}}, "free_atom's_unpaired_electrons": {"r²SCAN+rVV10": 4.0, "PBEsol": 4.0, "rev-vdW-DF2": 3.5, "HSE06+D3(BJ)": 2.0}, "bulk_metal_cohesive_energy_eV": {"r²SCAN+rVV10": 4.88, "PBEsol": 5.82, "rev-vdW-DF2": 5.38}, "clean_slab_in_r²SCAN+rVV10": {"band_edges_from_the_vacuum_on_a_2x2_mesh_through_Gamma_eV": [-7.01, -2.15]}, "other_runs": "Those of the lone adatom, the clean slab and the other references are in this pair's record of two atoms, and each smaller cluster's in its own.", "notes_on_the_results": {"doubts": ["Under the lone adatom, a slab atom over 4.5 Å away moved by 1.7 Å, so its energy may include a change of the surface itself.", "Where a surface reacts, a wider search often finds a lower lone adatom, and this one has had none. So no binding of a lone adatom, or against one, is given.", "On the learned potentials, bonds of the slab parted under 55% of the clusters of four that were let down on it. Such structures are many, so a lower one may well have been missed, for the lone adatom too."]}, "run_times": ["relaxations with a learned potential, and not DFT, 2 runs (129 atoms): 14 to 21 s each on one shared H100.", "search for a cluster's structures on the learned potential PET-MAD-S v1.6.0 (129 atoms): 2,794 s on 8 vCPUs (AMD EPYC).", "search for a cluster's structures on the learned potential PET-OMat-S v1.0.0 (129 atoms): 1,524 s on 8 vCPUs (AMD EPYC).", "r²SCAN+rVV10 points of a first look at a cluster, in the DFT code, 5 runs (129 atoms): 269 to 841 s each on 8 vCPUs (AMD EPYC, Intel Xeon).", "r²SCAN+rVV10 points of a first look at a cluster (first steps chosen on PET-MAD-S v1.6.0, corrected to them), in the DFT code, 3 runs (129 atoms): 312 to 694 s each on 8 vCPUs (AMD EPYC, AMD EPYC 9755).", "r²SCAN+rVV10 points of a first look at a cluster (first steps chosen on PET-OMat-S v1.0.0, corrected to them), in the DFT code (129 atoms): 661 s on 8 vCPUs (AMD EPYC 9755).", "r²SCAN+rVV10 points that relax a cluster (first steps chosen on PET-OMat-S v1.0.0, corrected to them), in the DFT code (129 atoms): 909 s on 8 vCPUs (Intel Xeon).", "r²SCAN+rVV10 points that relax a cluster, in the DFT code (129 atoms): 520 s on 8 vCPUs (AMD EPYC).", "r²SCAN+rVV10 points that relax a cluster (first steps chosen on PET-MAD-S v1.6.0, corrected to them), in the DFT code (129 atoms): 1,330 s on 8 vCPUs (Intel Xeon).", "r²SCAN+rVV10 points that relax a cluster, with the search for lower states, in the DFT code (129 atoms): 2,169 s on 16 vCPUs (AMD EPYC).", "PBEsol points that relax a cluster, with the search for lower states, in the DFT code, 2 runs (129 atoms): 570 to 1,461 s each on 16 vCPUs (AMD EPYC).", "rev-vdW-DF2 points that relax a cluster, with the search for lower states, in the DFT code (129 atoms): 1,971 s on 16 vCPUs (AMD EPYC).", "r²SCAN+rVV10 single points of a cluster lifted off its slab, with the search for lower states, in the DFT code (3 atoms): 1,252 s on 8 vCPUs (AMD EPYC 9755)."]}